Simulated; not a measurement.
{"material": "Fd-3m LaRu₂(111) on P6₃/mmc MoS₂(0001)", "family": "metals on semiconductors and insulators", "design": {"substrate": "MoS2", "film": "LaRu2", "fit": 1}, "method": "One abrupt interface between two stoichiometric slabs in vacuum, at 0 K, with the film strained to the substrate. Indices are on the axes of each space group's standard setting. Each crystal was relaxed beforehand in r²SCAN+rVV10 in VASP. The learned potential PET-MAD ranked its faces and endings, and with D3 chose the arrangement, and but for magnetic metals and some other magnets set the film's thinning and inner displacements and each slab's far face, which DFT holds as they are. r²SCAN+rVV10 in our DFT code (PAW, 480 eV, dipole correction) relaxed up to 6 Å on each side of the interface, and the same atoms of each slab alone, for up to three pairs of endings. The values are those of the pair with the highest work of separation less the cost of its two cuts, which is the potential's less what the bare slabs gain in DFT. Band edges are those of the unstrained bulk crystals in HSE06, plus any spin–orbit shift from r²SCAN in VASP, lined up by the atoms' potentials in each slab's middle, and followed to the interface along any field there.", "check_against_measurements": {"summary": "The barriers were compared with published measurements on 249 pairs, whatever face was measured and with a pair's two barriers related by its measured gap, and were 0.45 eV off for electrons and 0.53 for holes (root mean square), with the largest misses on wide gaps. Their differences between two substrates under one metal beat predicting none, though for electrons only narrowly without the gaps of over 5 eV, but those between two metals on one substrate didn't: they were 0.44 eV off against 0.38, though 70% of those measured at 0.2 eV or more had the right sign. The works were compared with those of 62 pairs, mostly from liquid drops on ceramics or glass and then raised by 28% (the median by which the solid metals' calculated surface energies exceed their liquids' measured surface tensions), and were 0.76 J/m² too high on average, most of all on nitrides, SiC and diamond, and their differences were worse than predicting none (1.04 against 0.54 J/m²). The dipole is unchecked. Where two metals' barriers were calculated to differ by 0.65 eV or more, the measured difference was typically a third of that, so a ranking of metals is the calculation's, and may not hold in real contacts. The 25 electron barriers that were calculated at 0.6 eV or less, with 1.5 eV or more for holes, were 0.5 eV too low on average. About a fifth of the library was added after this comparison: most of its magnets, ordered alloys and semimetals, every crystal of over 24 atoms, and those with Pr, Nd or a noble gas. Eleven electron barriers with those metals, seven of them Cr's, were then 0.77 eV off, or 0.43 without Cr on BN, which was 2.2 eV too low. Three more were stopped unfinished.", "properties": {"electron barrier": {"bar": "missed, with an error in a change of substrate of 0.63 eV, against a bar of 0.40 and 1.31 for predicting no change", "least_change_taken_as_resolved": "0.65 eV"}, "hole barrier": {"bar": "missed, with an error in a change of substrate of 0.80 eV, against a bar of 0.40 and 1.71 for predicting no change", "least_change_taken_as_resolved": "0.8 eV"}}, "failed": {"a barrier's change between two metals on one substrate": "an error of 0.44 eV, against a bar of 0.40 and 0.38 for predicting no change", "work of separation": "an error in a change of 1.04 J/m², against a bar of 0.45 and 0.54 for predicting no change"}}, "known_limit": "Against measurements of liquid metals on crystals with a gap, this method's works of separation did worse than predicting no change. They are those of ideal, clean faces, and can be many times the measured ones, above all on diamond, SiC and nitrides.", "warnings": ["Nothing tests how far the two crystals would react in time, or whether this interface could be grown. Other faces, endings or oxygen contents can give very different values."], "substrate": {"formula": "MoS2", "space_group": "P6_3/mmc", "lattice_lengths_A": [3.175, 3.175, 12.402], "face": "(0001)", "cells_in_the_ending": 1, "outer_planes_before_relaxing": "S, Mo at 1.6 Å", "on_the_relaxed_bare_face": "each element's outermost atom lies at a depth of 0.0 Å for S and 1.6 Å for Mo", "hse06_gap_eV": 1.45, "r2scan_rvv10_gap_without_spin_orbit_coupling_eV": 1.01, "spin_orbit_coupling_included": true, "bare_ionisation_energy_eV": 5.73, "bare_electron_affinity_eV": 4.29}, "film": {"formula": "LaRu2", "space_group": "Fd-3m", "lattice_lengths_A": [7.657, 7.657, 7.657], "face": "(111)", "cells_in_the_ending": 1, "outer_planes_before_relaxing": "Ru, La at 0.6 Å, Ru₃ at 2.2 Å", "on_the_relaxed_bare_face": "each element's outermost atom lies at a depth of 0.0 Å for La and 0.0 Å for Ru", "note": "The lattice lengths are the unstrained crystal's, and the bare levels the strained film's.", "bare_work_function_eV": 2.85}, "fit": "1 cell of LaRu₂(111) on 3 of MoS₂(0001), with [1-10] along [1-100], in 26.2 Å² and 54 atoms; the film is strained by +1.6% and +1.6% in the plane and −2.5% along its normal", "values": {"electron_barrier_eV": 0.41, "hole_barrier_eV": 1.04, "work_of_separation_J_per_m2": 1.33, "shortest_distance_across_A": 2.62, "interface_dipole_eV": -1.85}, "standard_errors": {}, "definitions": {"electron_barrier_eV": "The substrate's conduction edge less the Fermi level.", "hole_barrier_eV": "The Fermi level less the substrate's valence edge.", "work_of_separation_J_per_m2": "The energy to part the interface into two relaxed slabs, with the film still strained.", "shortest_distance_across_A": "The shortest distance between an atom of the substrate and one of the film.", "interface_dipole_eV": "How far joining raises the film's levels against the substrate's, from where a common vacuum level puts them."}, "search": ["the learned potential PET-MAD, with D3's dispersion, relaxed 32 placings of 2 pairs of endings, and has a work of separation of 1.76 J/m² for this one", "MoS₂ ends, before relaxing and in one cell of its face, in S, Mo at 1.6 Å", "LaRu₂ ends, before relaxing and in one cell of its face, in Ru, La at 0.6 Å, Ru₃ at 2.2 Å"], "other_endings": ["in the same DFT with LaRu₂ ending in La, Ru₃ at 1.7 Å, which ranks 0.34 J/m² behind: electron barrier 0.35 eV, hole barrier 1.10 eV, dipole −2.54 eV and work of separation 0.94 J/m², with a bare work function of 2.09 eV for LaRu₂ and La–S nearest across (its joined cell's furthest atom, of Ru, moved 0.47 Å)"], "bonding": "shortest distance across 2.62 Å (Ru–S, the film's atom first); contacts within 1.17 times their covalent radii and 0.7 Å of both atoms' shortest: Ru–S 11.5 per nm² at 2.62–2.69 Å, La–S 11.5 per nm² at 2.91–2.93 Å", "structure": {"cell_A": [[0.0, 5.499, 0.0], [-4.762, -2.749, 0.0], [0.0, 0.0, 50.4]], "symbols": "S Mo S S Mo S S Mo S S Mo S S Mo S S Mo S S Mo S S Mo S S Mo S S Mo S S Mo S S Mo S La Ru Ru Ru La Ru La Ru Ru Ru La Ru La Ru Ru Ru La Ru", "substrate_atoms": 36, "positions_from_the_learned_potential_A": [[-1.59, 0.92, 7.38], [-3.18, 1.83, 8.93], [-1.59, 0.92, 10.49], [-3.17, 1.83, 13.54], [-1.59, 0.92, 15.09], [-3.17, 1.83, 16.65], [-1.59, 0.92, 19.74], [-3.17, 1.83, 21.29], [-1.59, 0.92, 22.85], [-3.17, 1.82, 25.81], [-1.58, 0.92, 27.37], [-3.13, 1.88, 28.96], [-3.18, -1.83, 7.38], [-0.0, 1.83, 8.93], [-3.18, -1.83, 10.49], [-0.0, 1.83, 13.54], [-3.17, -1.83, 15.09], [-0.0, 1.83, 16.65], [-3.17, -1.83, 19.74], [-0.0, 1.83, 21.29], [-3.17, -1.83, 22.85], [-0.0, 1.84, 25.81], [-3.18, 3.66, 27.34], [-4.73, -0.98, 28.97], [-0.0, 3.67, 7.38], [-1.59, -0.92, 8.93], [-0.0, 3.67, 10.49], [-1.59, 4.58, 13.54], [-0.0, 3.67, 15.09], [-1.59, 4.58, 16.65], [-0.0, 3.67, 19.74], [-1.59, 4.58, 21.29], [-0.0, 3.67, 22.85], [-1.57, 4.58, 25.82], [-4.76, 0.91, 27.39], [-1.65, -0.91, 28.97], [-1.59, 0.99, 43.02], [-3.95, -0.43, 41.54], [-1.59, 3.73, 41.54], [-3.96, 2.37, 41.54], [-1.6, 0.98, 39.83], [-0.01, 3.73, 39.43], [-3.18, -1.77, 38.8], [-0.79, -0.4, 37.21], [-3.17, 0.97, 37.21], [-0.79, 2.35, 37.2], [-3.17, -1.79, 35.49], [-1.59, 0.96, 35.18], [-4.76, 0.95, 34.48], [-2.32, 2.23, 32.8], [-0.1, 0.93, 32.8], [-2.31, -0.32, 32.79], [-4.75, 0.93, 31.15], [-3.16, -1.8, 30.99]], "relaxed_positions_A": [[-1.59, 0.92, 7.38], [-3.18, 1.83, 8.93], [-1.59, 0.92, 10.49], [-3.17, 1.83, 13.54], [-1.59, 0.92, 15.09], [-3.17, 1.83, 16.65], [-1.59, 0.92, 19.74], [-3.17, 1.83, 21.29], [-1.59, 0.92, 22.85], [-3.17, 1.82, 25.87], [-1.58, 0.92, 27.43], [-3.12, 1.87, 29.02], [-3.18, -1.83, 7.38], [-0.0, 1.83, 8.93], [-3.18, -1.83, 10.49], [0.0, 1.83, 13.54], [-3.17, -1.83, 15.09], [0.0, 1.83, 16.65], [-3.17, -1.83, 19.74], [0.0, 1.83, 21.29], [-3.17, -1.83, 22.85], [0.0, 1.85, 25.87], [-3.17, 3.66, 27.41], [-4.74, -0.97, 29.02], [-0.0, 3.67, 7.38], [-1.59, -0.92, 8.93], [-0.0, 3.67, 10.49], [-1.59, 4.58, 13.54], [0.0, 3.67, 15.09], [-1.59, 4.58, 16.65], [0.0, 3.67, 19.74], [-1.59, 4.58, 21.29], [0.0, 3.67, 22.85], [-1.56, 4.58, 25.87], [-4.75, 0.92, 27.43], [-1.64, -0.9, 29.03], [-1.59, 0.97, 43.03], [-3.96, -0.45, 41.55], [-1.59, 3.71, 41.55], [-3.96, 2.35, 41.55], [-1.6, 0.96, 39.83], [-0.01, 3.71, 39.43], [-3.19, -1.79, 38.81], [-0.8, -0.42, 37.22], [-3.18, 0.95, 37.22], [-0.8, 2.33, 37.21], [-3.18, -1.79, 35.55], [-1.59, 0.95, 35.21], [-4.77, 0.94, 34.54], [-2.32, 2.23, 32.83], [-0.1, 0.95, 32.83], [-2.3, -0.32, 32.84], [-4.74, 0.94, 31.25], [-3.14, -1.79, 30.98]], "largest_force_eV_per_A": 0.07}, "run_times": ["structure search with the learned potential PET-MAD and D3 (54 atoms): 99 s on 16 vCPUs (AMD EPYC).", "r²SCAN+rVV10 potentials and edges of a bulk crystal in our DFT code (6 atoms): 5 s on 16 vCPUs (Intel Xeon).", "HSE06 band edges of a bulk crystal in our DFT code (6 atoms): 6 s on 16 vCPUs (AMD EPYC).", "r²SCAN+rVV10 relaxation of a slab in our DFT code, 3 runs (36 to 54 atoms): 27 to 539 s each on 16 vCPUs (AMD EPYC).", "r²SCAN+rVV10 single point of a slab in our DFT code, 3 runs (36 to 54 atoms): 55 to 160 s each on 16 vCPUs (AMD EPYC).", "r²SCAN+rVV10 relaxation of a slab in our DFT code, 2 runs (18 atoms): 75 to 140 s each on 16 vCPUs (AMD EPYC).", "r²SCAN+rVV10 single point of a slab in our DFT code, 2 runs (18 atoms): 47 to 100 s each on 16 vCPUs (AMD EPYC)."]}